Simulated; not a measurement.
{"material": "P2₁/m MoTe₂(001) on I4/mmm Ca₄Sb₂O(001)", "family": "metals on semiconductors and insulators", "design": {"substrate": "Ca4Sb2O", "film": "MoTe2 P2_1/m", "fit": 1}, "method": "One abrupt interface between two stoichiometric slabs in vacuum, at 0 K, with the film strained to the substrate. Indices are on the axes of each space group's standard setting. Each crystal was relaxed beforehand in r²SCAN+rVV10 in VASP. The learned potential PET-MAD ranked its faces and endings, and with D3 chose the arrangement, and but for magnetic metals and some other magnets set the film's thinning and inner displacements and each slab's far face, which DFT holds as they are. r²SCAN+rVV10 in our DFT code (PAW, 480 eV, dipole correction) relaxed up to 6 Å on each side of the interface, and the same atoms of each slab alone, for up to three pairs of endings. The values are those of the pair with the highest work of separation less the cost of its two cuts, which is the potential's less what the bare slabs gain in DFT. Band edges are those of the unstrained bulk crystals in HSE06, plus any spin–orbit shift from r²SCAN in VASP, lined up by the atoms' potentials in each slab's middle, and followed to the interface along any field there.", "check_against_measurements": {"summary": "The barriers were compared with published measurements on 249 pairs, whatever face was measured and with a pair's two barriers related by its measured gap, and were 0.45 eV off for electrons and 0.53 for holes (root mean square), with the largest misses on wide gaps. Their differences between two substrates under one metal beat predicting none, though for electrons only narrowly without the gaps of over 5 eV, but those between two metals on one substrate didn't: they were 0.44 eV off against 0.38, though 70% of those measured at 0.2 eV or more had the right sign. The works were compared with those of 62 pairs, mostly from liquid drops on ceramics or glass and then raised by 28% (the median by which the solid metals' calculated surface energies exceed their liquids' measured surface tensions), and were 0.76 J/m² too high on average, most of all on nitrides, SiC and diamond, and their differences were worse than predicting none (1.04 against 0.54 J/m²). The dipole is unchecked. Where two metals' barriers were calculated to differ by 0.65 eV or more, the measured difference was typically a third of that, so a ranking of metals is the calculation's, and may not hold in real contacts. The 25 electron barriers that were calculated at 0.6 eV or less, with 1.5 eV or more for holes, were 0.5 eV too low on average. About a fifth of the library was added after this comparison: most of its magnets, ordered alloys and semimetals, every crystal of over 24 atoms, and those with Pr, Nd or a noble gas. Eleven electron barriers with those metals, seven of them Cr's, were then 0.77 eV off, or 0.43 without Cr on BN, which was 2.2 eV too low. Three more were stopped unfinished.", "properties": {"electron barrier": {"bar": "missed, with an error in a change of substrate of 0.63 eV, against a bar of 0.40 and 1.31 for predicting no change", "least_change_taken_as_resolved": "0.65 eV"}, "hole barrier": {"bar": "missed, with an error in a change of substrate of 0.80 eV, against a bar of 0.40 and 1.71 for predicting no change", "least_change_taken_as_resolved": "0.8 eV"}}, "failed": {"a barrier's change between two metals on one substrate": "an error of 0.44 eV, against a bar of 0.40 and 0.38 for predicting no change", "work of separation": "an error in a change of 1.04 J/m², against a bar of 0.45 and 0.54 for predicting no change"}}, "known_limit": "Against measurements of liquid metals on crystals with a gap, this method's works of separation did worse than predicting no change. They are those of ideal, clean faces, and can be many times the measured ones, above all on diamond, SiC and nitrides. Our DFT code often warns that a k-mesh, which is shifted off Γ, lacks the crystal's symmetry. For 107 bulk crystals with that warning, the HSE06 gaps were within 0.1 eV of VASP's. Its effect on the slabs is untested.", "warnings": ["Nothing tests how far the two crystals would react in time, or whether this interface could be grown. Other faces, endings or oxygen contents can give very different values."], "caution": "Some of these results are doubtful; see the notes after them.", "substrate": {"formula": "Ca4Sb2O", "space_group": "I4/mmm", "lattice_lengths_A": [4.679, 4.679, 16.253], "face": "(001)", "cells_in_the_ending": 1, "outer_planes_before_relaxing": "Ca, Sb at 0.4 Å, Ca₂O at 2.7 Å", "on_the_relaxed_bare_face": "each element's outermost atom lies at a depth of 0.0 Å for Ca, 0.2 Å for Sb and 2.5 Å for O", "hse06_gap_eV": 1.36, "r2scan_rvv10_gap_without_spin_orbit_coupling_eV": 1.24, "spin_orbit_coupling_included": true, "bare_ionisation_energy_eV": 4.02, "bare_electron_affinity_eV": 2.66}, "film": {"formula": "MoTe2", "space_group": "P2_1/m", "lattice_lengths_A": [6.331, 3.497, 14.167], "face": "(001)", "cells_in_the_ending": 1, "outer_planes_before_relaxing": "Te, Te at 0.6 Å, Mo₂ at 2.1 Å", "on_the_relaxed_bare_face": "each element's outermost atom lies at a depth of 0.0 Å for Te and 2.0 Å for Mo", "note": "The lattice lengths are the unstrained crystal's, and the bare levels the strained film's.", "bare_work_function_eV": 4.72}, "fit": "6 cells of MoTe₂(001) on 6 of Ca₄Sb₂O(001), with [010] along [2-10], in 131.4 Å² and 198 atoms; the film is strained by +2.2% and −3.3% in the plane and +1.1% along its normal", "values": {"electron_barrier_eV": 1.51, "hole_barrier_eV": -0.14, "work_of_separation_J_per_m2": 0.43, "shortest_distance_across_A": 3.23, "interface_dipole_eV": 0.55}, "standard_errors": {"electron_barrier_eV": 0.2, "hole_barrier_eV": 0.2, "interface_dipole_eV": 0.2, "shortest_distance_across_A": 0.01}, "definitions": {"electron_barrier_eV": "The substrate's conduction edge less the Fermi level.", "hole_barrier_eV": "The Fermi level less the substrate's valence edge.", "work_of_separation_J_per_m2": "The energy to part the interface into two relaxed slabs, with the film still strained.", "shortest_distance_across_A": "The shortest distance between an atom of the substrate and one of the film.", "interface_dipole_eV": "How far joining raises the film's levels against the substrate's, from where a common vacuum level puts them.", "standard_errors": "Rough allowances for tied endings, a field in a slab, charge in r²SCAN's bands or a semimetal's gap on the k-mesh. They aren't statistical, and leave out the method's own error."}, "search": ["the learned potential PET-MAD, with D3's dispersion, relaxed 32 placings of 2 pairs of endings, and has a work of separation of 0.58 J/m² for this one", "Ca₄Sb₂O ends, before relaxing and in one cell of its face, in Ca, Sb at 0.4 Å, Ca₂O at 2.7 Å", "MoTe₂ ends, before relaxing and in one cell of its face, in Te, Te at 0.6 Å, Mo₂ at 2.1 Å"], "other_endings": ["in the same DFT with MoTe₂ ending in another arrangement of the same planes, which ranks 0.01 J/m² behind: electron barrier 1.50 eV, hole barrier −0.14 eV, dipole +0.57 eV and work of separation 0.43 J/m², with a bare work function of 4.74 eV for MoTe₂ and Te–Ca nearest across (its joined cell's furthest atom, of Ca, moved 0.35 Å; less sure, for charge in r²SCAN's own bands and a negative barrier)", "another pair of endings ties with the first, in this ranking or in the potential's alone, so its values could have come first"], "bonding": "shortest distance across 3.23 Å (Te–Ca, the film's atom first); contacts within 1.17 times their covalent radii and 0.7 Å of both atoms' shortest: Te–Ca 6.9 per nm² at 3.23–3.66 Å", "structure": {"cell_A": [[4.679, 9.358, 0.0], [-9.358, 9.358, 0.0], [0.0, 0.0, 50.4]], "symbols": "Ca Sb Ca Ca O Sb Ca Ca Sb Ca Ca O Sb Ca Ca Sb Ca Ca O Sb Ca Ca Sb Ca Ca O Sb Ca Ca Sb Ca Ca O Sb Ca Ca Sb Ca Ca O Sb Ca Ca Sb Ca Ca O Sb Ca Ca Sb Ca Ca O Sb Ca Ca Sb Ca Ca O Sb Ca Ca Sb Ca Ca O Sb Ca Ca Sb Ca Ca O Sb Ca Ca Sb Ca Ca O Sb Ca Ca Sb Ca Ca O Sb Ca Ca Sb Ca Ca O Sb Ca Ca Sb Ca Ca O Sb Ca Ca Sb Ca Ca O Sb Ca Ca Sb Ca Ca O Sb Ca Ca Sb Ca Ca O Sb Ca Te Te Mo Mo Te Te Te Te Mo Mo Te Te Te Te Mo Mo Te Te Te Te Mo Mo Te Te Te Te Mo Mo Te Te Te Te Mo Mo Te Te Te Te Mo Mo Te Te Te Te Mo Mo Te Te Te Te Mo Mo Te Te Te Te Mo Mo Te Te Te Te Mo Mo Te Te Te Te Mo Mo Te Te", "substrate_atoms": 126, "positions_from_the_learned_potential_A": [[0.0, 14.04, 7.44], [-2.34, 7.02, 7.68], [-2.34, 9.35, 9.97], [0.0, 7.02, 9.97], [-0.0, 9.36, 9.91], [-2.34, 7.02, 12.23], [-0.0, 9.36, 12.66], [-2.34, 7.02, 15.41], [-0.0, 9.36, 15.83], [-0.0, 7.02, 18.1], [-2.34, 9.36, 18.1], [-2.34, 7.02, 18.1], [-0.0, 9.36, 20.36], [-2.34, 7.02, 20.78], [-4.68, 4.68, 23.54], [-2.34, 7.02, 23.96], [-2.33, 4.68, 26.25], [-4.68, 7.02, 26.22], [-4.67, 4.68, 25.98], [-2.37, 7.03, 28.47], [0.01, 9.37, 28.75], [-4.68, 9.36, 7.44], [-2.34, 11.7, 7.68], [-2.34, 14.03, 9.97], [0.0, 11.7, 9.97], [-0.0, 14.04, 9.91], [-2.34, 11.7, 12.23], [-0.0, 14.04, 12.66], [-2.34, 11.7, 15.41], [-0.0, 14.04, 15.83], [-0.0, 11.7, 18.1], [-2.34, 14.04, 18.1], [-2.34, 11.7, 18.1], [-0.0, 14.04, 20.36], [-2.34, 11.7, 20.78], [-4.68, 9.36, 23.54], [-2.34, 11.7, 23.96], [-2.37, 9.36, 26.22], [-4.69, 11.66, 26.23], [-4.68, 9.36, 25.98], [-2.34, 11.7, 28.52], [-0.04, 14.06, 29.28], [-4.68, 14.04, 7.44], [-2.34, 16.38, 7.68], [-7.02, 9.35, 9.97], [-4.68, 7.02, 9.97], [-4.68, 9.36, 9.91], [-2.34, 16.38, 12.23], [-4.68, 9.36, 12.66], [-7.02, 7.02, 15.41], [-4.68, 9.36, 15.83], [-4.68, 7.02, 18.1], [-7.02, 9.36, 18.1], [-2.34, 16.38, 18.1], [-4.68, 9.36, 20.36], [-2.34, 16.38, 20.78], [-4.68, 14.04, 23.54], [-2.34, 16.38, 23.96], [-2.31, 14.04, 26.22], [-4.67, 16.41, 26.23], [-4.68, 14.03, 26.31], [-6.98, 7.02, 28.48], [-4.66, 9.33, 29.25], [-4.68, 18.72, 7.44], [-7.02, 11.7, 7.68], [-7.02, 14.03, 9.97], [-4.68, 11.7, 9.97], [-4.68, 14.04, 9.91], [-7.02, 11.7, 12.23], [-4.68, 14.04, 12.66], [-7.02, 11.7, 15.41], [-4.68, 14.04, 15.83], [-4.68, 11.7, 18.1], [2.34, 4.68, 18.1], [-7.02, 11.7, 18.1], [-4.68, 14.04, 20.36], [-7.02, 11.7, 20.78], [-9.36, 9.36, 23.54], [-7.02, 11.7, 23.96], [-7.02, 9.35, 26.23], [0.0, 2.33, 26.2], [-4.68, 18.71, 25.96], [-7.08, 11.65, 28.47], [-4.68, 14.01, 28.77], [0.0, 4.68, 7.44], [2.34, 7.02, 7.68], [2.34, 9.35, 9.97], [-4.68, 16.38, 9.97], [-4.68, 18.71, 9.91], [2.34, 7.02, 12.23], [4.68, 9.36, 12.66], [2.34, 7.02, 15.41], [4.68, 9.36, 15.83], [-4.68, 16.38, 18.1], [2.34, 9.36, 18.1], [2.34, 7.02, 18.1], [4.68, 9.36, 20.36], [2.34, 7.02, 20.78], [0.0, 4.68, 23.54], [2.34, 7.02, 23.96], [2.31, 4.67, 26.22], [-0.0, 6.98, 26.23], [-0.0, 4.68, 25.96], [2.33, 7.02, 28.5], [4.58, 9.37, 29.31], [0.0, 9.36, 7.44], [2.34, 11.7, 7.68], [-2.34, 4.68, 9.97], [0.0, 2.34, 9.97], [-0.0, 4.68, 9.91], [2.34, 11.7, 12.23], [-0.0, 4.68, 12.66], [-2.34, 2.34, 15.41], [-0.0, 4.68, 15.83], [-0.0, 2.34, 18.1], [-2.34, 4.68, 18.1], [2.34, 11.7, 18.1], [-0.0, 4.68, 20.36], [2.34, 11.7, 20.78], [0.0, 9.36, 23.54], [2.34, 11.7, 23.96], [2.37, 9.36, 26.22], [0.02, 11.74, 26.23], [0.0, 9.36, 26.3], [-2.27, 2.37, 28.47], [0.11, 4.63, 29.32], [1.79, 7.49, 42.96], [-1.73, 7.51, 42.4], [1.61, 5.64, 41.01], [0.43, 8.36, 40.8], [-5.59, 15.86, 39.44], [0.25, 6.51, 38.85], [-5.88, 14.08, 35.96], [1.55, 7.79, 35.35], [-5.71, 15.89, 33.96], [-0.6, 6.88, 33.81], [1.52, 5.66, 32.42], [-0.37, 8.78, 31.91], [-2.11, 13.73, 42.96], [-5.62, 13.74, 42.4], [-2.28, 11.88, 41.01], [-3.47, 14.6, 40.8], [-0.13, 12.74, 39.44], [-3.65, 12.75, 38.85], [-0.36, 10.91, 36.0], [-2.32, 14.08, 35.44], [-0.22, 12.79, 34.08], [-4.43, 13.27, 33.87], [-2.34, 11.98, 32.5], [-4.3, 15.06, 31.85], [3.35, 10.61, 42.96], [-0.17, 10.63, 42.4], [3.17, 8.76, 41.01], [1.99, 11.48, 40.8], [-8.71, 9.62, 39.44], [1.81, 9.63, 38.85], [-4.31, 17.17, 35.89], [-1.52, 1.55, 35.42], [-8.75, 9.71, 33.99], [1.03, 10.12, 33.82], [3.12, 8.85, 32.4], [1.1, 11.97, 31.88], [-5.22, 7.49, 42.96], [-4.07, 16.86, 42.4], [-5.4, 5.64, 41.01], [-6.59, 8.36, 40.8], [-3.25, 6.5, 39.44], [-2.09, 15.87, 38.85], [-3.48, 4.69, 35.99], [-5.45, 7.76, 35.38], [-3.35, 6.48, 33.98], [-2.91, 16.31, 33.77], [-5.49, 5.67, 32.43], [-7.38, 8.82, 31.84], [0.23, 4.38, 42.96], [-3.29, 4.39, 42.4], [0.06, 2.52, 41.01], [-1.13, 5.25, 40.8], [-7.15, 12.74, 39.44], [-1.31, 3.39, 38.85], [-7.39, 10.93, 35.97], [0.01, 4.65, 35.39], [-7.22, 12.77, 34.01], [-2.14, 3.78, 33.84], [-0.01, 2.59, 32.41], [-1.96, 5.61, 31.87], [-3.66, 10.61, 42.96], [-7.18, 10.63, 42.4], [-3.84, 8.76, 41.01], [-5.03, 11.48, 40.8], [-1.69, 9.62, 39.44], [-5.21, 9.63, 38.85], [-1.98, 7.83, 35.9], [-3.87, 10.94, 35.39], [-1.73, 9.75, 34.0], [-6.03, 10.02, 33.84], [-3.89, 8.8, 32.47], [-5.75, 11.92, 31.94]], "relaxed_positions_A": [[0.0, 14.04, 7.44], [-2.34, 7.02, 7.68], [-2.34, 9.35, 9.97], [0.0, 7.02, 9.97], [-0.0, 9.36, 9.91], [-2.34, 7.02, 12.23], [0.0, 9.36, 12.66], [-2.34, 7.02, 15.41], [0.0, 9.36, 15.83], [0.0, 7.02, 18.1], [-2.34, 9.36, 18.1], [-2.34, 7.02, 18.1], [0.0, 9.36, 20.36], [-2.34, 7.02, 20.78], [-4.68, 4.68, 23.54], [-2.34, 7.02, 23.96], [-2.33, 4.68, 26.23], [-4.68, 7.02, 26.21], [-4.68, 4.68, 26.09], [-2.36, 7.03, 28.46], [0.01, 9.35, 28.72], [-4.68, 9.36, 7.44], [-2.34, 11.7, 7.68], [-2.34, 14.03, 9.97], [0.0, 11.7, 9.97], [-0.0, 14.04, 9.91], [-2.34, 11.7, 12.23], [0.0, 14.04, 12.66], [-2.34, 11.7, 15.41], [0.0, 14.04, 15.83], [0.0, 11.7, 18.1], [-2.34, 14.04, 18.1], [-2.34, 11.7, 18.1], [0.0, 14.04, 20.36], [-2.34, 11.7, 20.78], [-4.68, 9.36, 23.54], [-2.34, 11.7, 23.96], [-2.37, 9.36, 26.2], [-4.69, 11.66, 26.21], [-4.68, 9.36, 26.01], [-2.35, 11.69, 28.51], [-0.05, 14.07, 29.1], [-4.68, 14.04, 7.44], [-2.34, 16.38, 7.68], [-7.02, 9.35, 9.97], [-4.68, 7.02, 9.97], [-4.68, 9.36, 9.91], [-2.34, 16.38, 12.23], [-4.68, 9.36, 12.66], [-7.02, 7.02, 15.41], [-4.68, 9.36, 15.83], [-4.68, 7.02, 18.1], [-7.02, 9.36, 18.1], [-2.34, 16.38, 18.1], [-4.68, 9.36, 20.36], [-2.34, 16.38, 20.78], [-4.68, 14.04, 23.54], [-2.34, 16.38, 23.96], [-2.32, 14.04, 26.21], [-4.68, 16.41, 26.21], [-4.68, 14.03, 26.28], [-7.01, 7.03, 28.46], [-4.64, 9.31, 29.2], [-4.68, 18.72, 7.44], [-7.02, 11.7, 7.68], [-7.02, 14.03, 9.97], [-4.68, 11.7, 9.97], [-4.68, 14.04, 9.91], [-7.02, 11.7, 12.23], [-4.68, 14.04, 12.66], [-7.02, 11.7, 15.41], [-4.68, 14.04, 15.83], [-4.68, 11.7, 18.1], [2.34, 4.68, 18.1], [-7.02, 11.7, 18.1], [-4.68, 14.04, 20.36], [-7.02, 11.7, 20.78], [-9.36, 9.36, 23.54], [-7.02, 11.7, 23.96], [-7.03, 9.35, 26.21], [0.0, 2.33, 26.19], [-4.68, 18.71, 25.96], [-7.06, 11.65, 28.45], [-4.69, 14.03, 28.73], [0.0, 4.68, 7.44], [2.34, 7.02, 7.68], [2.34, 9.35, 9.97], [-4.68, 16.38, 9.97], [-4.68, 18.71, 9.91], [2.34, 7.02, 12.23], [4.68, 9.36, 12.66], [2.34, 7.02, 15.41], [4.68, 9.36, 15.83], [-4.68, 16.38, 18.1], [2.34, 9.36, 18.1], [2.34, 7.02, 18.1], [4.68, 9.36, 20.36], [2.34, 7.02, 20.78], [0.0, 4.68, 23.54], [2.34, 7.02, 23.96], [2.31, 4.67, 26.2], [-0.0, 6.99, 26.21], [0.0, 4.68, 25.99], [2.34, 7.02, 28.49], [4.59, 9.37, 29.28], [0.0, 9.36, 7.44], [2.34, 11.7, 7.68], [-2.34, 4.68, 9.97], [0.0, 2.34, 9.97], [-0.0, 4.68, 9.91], [2.34, 11.7, 12.23], [0.0, 4.68, 12.66], [-2.34, 2.34, 15.41], [0.0, 4.68, 15.83], [0.0, 2.34, 18.1], [-2.34, 4.68, 18.1], [2.34, 11.7, 18.1], [0.0, 4.68, 20.36], [2.34, 11.7, 20.78], [0.0, 9.36, 23.54], [2.34, 11.7, 23.96], [2.37, 9.36, 26.2], [0.01, 11.72, 26.22], [0.0, 9.36, 26.28], [-2.28, 2.35, 28.45], [0.1, 4.64, 29.24], [1.96, 7.42, 43.07], [-1.56, 7.43, 42.51], [1.79, 5.56, 41.12], [0.6, 8.29, 40.92], [-5.42, 15.78, 39.55], [0.42, 6.44, 38.96], [-5.89, 14.09, 35.94], [1.54, 7.78, 35.29], [-5.72, 15.85, 33.92], [-0.64, 6.85, 33.74], [1.5, 5.66, 32.35], [-0.34, 8.81, 31.89], [-1.93, 13.66, 43.07], [-5.45, 13.67, 42.51], [-2.11, 11.8, 41.12], [-3.3, 14.53, 40.92], [0.04, 12.66, 39.55], [-3.48, 12.67, 38.96], [-0.34, 10.93, 36.0], [-2.35, 14.05, 35.39], [-0.19, 12.79, 34.05], [-4.47, 13.22, 33.82], [-2.34, 12.0, 32.47], [-4.3, 15.01, 31.8], [3.52, 10.54, 43.07], [0.0, 10.55, 42.51], [3.35, 8.68, 41.12], [2.16, 11.41, 40.92], [-8.54, 9.54, 39.55], [1.98, 9.56, 38.96], [-4.34, 17.19, 35.85], [-1.51, 1.57, 35.39], [-8.7, 9.78, 33.98], [1.04, 10.17, 33.8], [3.15, 8.87, 32.41], [1.14, 11.97, 31.85], [-5.05, 7.42, 43.07], [-3.89, 16.79, 42.51], [-5.23, 5.56, 41.12], [-6.42, 8.29, 40.92], [-3.08, 6.42, 39.55], [-1.92, 15.79, 38.96], [-3.52, 4.71, 35.98], [-5.47, 7.78, 35.3], [-3.38, 6.43, 33.94], [-2.96, 16.24, 33.74], [-5.5, 5.66, 32.36], [-7.34, 8.82, 31.86], [0.4, 4.3, 43.07], [-3.11, 4.31, 42.51], [0.23, 2.45, 41.12], [-0.96, 5.17, 40.92], [-6.98, 12.66, 39.55], [-1.14, 3.32, 38.96], [-7.37, 10.96, 35.97], [0.01, 4.66, 35.37], [-7.21, 12.78, 33.98], [-2.14, 3.84, 33.81], [-0.01, 2.63, 32.39], [-1.96, 5.61, 31.78], [-3.49, 10.54, 43.07], [-7.01, 10.55, 42.51], [-3.67, 8.68, 41.12], [-4.86, 11.41, 40.92], [-1.52, 9.54, 39.55], [-5.04, 9.56, 38.96], [-1.99, 7.81, 35.84], [-3.84, 10.93, 35.39], [-1.69, 9.78, 33.99], [-5.97, 10.17, 33.8], [-3.87, 8.86, 32.44], [-5.77, 11.95, 31.83]], "largest_force_eV_per_A": 0.056}, "notes_on_the_results": {"warnings": ["The Fermi level has reached r²SCAN's own valence band, whose carriers hold it back, so the barriers are less sure. The edges are read just behind the relaxed atoms.", "A negative barrier's size isn't reliable, since the edges were corrected after the charge had settled, and the k-mesh misses the band's extremum. It means that there is little or no barrier, and that the other is about the gap.", "MoTe₂ has few states at its Fermi level, which its faces, strain or doping can therefore move, and it's calculated without spin–orbit coupling."]}, "run_times": ["structure search with the learned potential PET-MAD and D3 (198 atoms): 241 s on 16 vCPUs (AMD EPYC).", "r²SCAN+rVV10 potentials and edges of a bulk crystal in our DFT code (7 atoms): 9 s on 16 vCPUs (AMD EPYC).", "HSE06 band edges of a bulk crystal in our DFT code (7 atoms): 9 s on 16 vCPUs (AMD EPYC).", "r²SCAN+rVV10 relaxation of a slab in our DFT code, 5 runs (72 to 198 atoms): 61 to 2,858 s each on 16 vCPUs (AMD EPYC, Intel Xeon).", "r²SCAN+rVV10 single point of a slab in our DFT code, 2 runs (198 atoms): 742 to 869 s each on 60 vCPUs (Intel Xeon).", "r²SCAN+rVV10 single point of a slab in our DFT code, 3 runs (72 to 126 atoms): 58 to 260 s each on 16 vCPUs (Intel Xeon)."]}